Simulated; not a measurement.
{"property": "nucleation of a metal on a surface: a small cluster, flat against heaped", "metal": "Ag", "atoms": 3, "substrate": "Ru(0001), with a quarter layer of O in hcp hollows (2×2)", "series": ["Ag clusters on Ru(0001), with a quarter layer of O in hcp hollows (2×2), by the number of atoms", "Clusters of 3 atoms on Ru(0001), with a quarter layer of O in hcp hollows (2×2), by the metal", "Clusters of 3 Ag atoms, by the substrate"], "slab": "The slab was cut from the bulk crystal, with 4 atomic layers. The lowest 2 are held at the bulk's places. Its cell has 68 atoms.", "method": "Plane-wave PAW DFT, with a dipole correction, a 3×3 k-mesh and 0.15 eV of Gaussian smearing, from which the energies are extrapolated to none. r²SCAN+rVV10 (cutoff 570 eV) chose the structures. RPBE (510 eV) and PBEsol (510 eV) relaxed those again wherever they give a value, with no wider search. All are on r²SCAN+rVV10's lattice. In the DFT code each final energy had a search for lower electronic states with collinear spins, which doesn't try every magnetic order. There is no spin–orbit, zero-point or thermal term, and no vibrations were calculated. The free atom is in each method's lowest state, which needn't be the real atom's.", "search": "The learned potentials PET-MAD-S v1.6.0 and PET-OMat-S v1.0.0 (with D3) and a third one relaxed 370 random, grown and altered starts, and any that split or came within 4.3 Å of its periodic image was dropped. r²SCAN+rVV10 at 450 eV on a 2×2 k-mesh shifted off Γ began to relax 14 of their low structures, and went on with 4, of which 3 had the full settings. A potential also chose some of the relaxations' steps, but every structure here ends on DFT's own forces (at most 0.06 eV/Å, or 0.08 in the other relaxed methods).", "definitions": "A cluster is heaped if an atom sits on top of others, or stands over 1.2 Å above one and clearly further from the slab, so an upright one counts. Any other is called flat, and can be tilted, puckered or even three-dimensional. Either may be a saddle. One under which a bond of the slab has parted counts apart, as reacted. Reactions, alloying and defects weren't searched for. But for their difference, the energies are of the lower of flat and heaped, and a positive binding is a gain.", "known_errors": "This method missed our own marks against measurements. In r²SCAN+rVV10, dimers' binding on metals had a median error of 47% (0.09 eV; always guessing the measured median gives 34%), too strong in 6 of 14, with the right sign in 10 of 11 changes over 0.1 eV. Lone atoms' binding, nearly all on metals, had a median error of 26% (0.53 eV; always guessing the measured median gives 15%), too strong in 21 of 26, with the right sign in 48 of 62 changes over 0.1 eV. Whether the flat cluster of six is the lower gave the observed wetting in 50 of 59 pairs, and wrongly said 'wets' in 9 and 'does not wet' in 0, while guessing that metals alone are wetted gets 50. No nitride, silica or passivated face was among these. A search of twice the effort from another seed, on 25 random pairs of this sort, ended over 0.1 eV lower for 8 of 129 structures and as much higher for 1 (by at most 1.2 eV, or 11% of that one's binding against free atoms). It found 6 forms that the first hadn't, and missed 3. With a denser mesh (and a metal one layer thicker) or a wider sheet, the binding per atom of 12 clusters of four against free atoms moved by at most 0.09 eV (2%). Heaped less flat moved by at most 0.11 eV (10% of its mean size), but for one case whose new search missed the lowest heap, by 2.0 eV.", "doubts": ["Some of these results are doubtful; see the notes after them."], "energies_eV": {"heaped less flat, for the whole cluster (positive if flat is lower)": {"r²SCAN+rVV10": 0.94, "RPBE": 0.36, "PBEsol": 0.88}, "binding per atom, against lone adatoms": {"r²SCAN+rVV10": 0.2, "RPBE": 0.07, "PBEsol": 0.19}, "binding of the last atom, against a lone adatom": {"r²SCAN+rVV10": 0.43, "RPBE": 0.2, "PBEsol": 0.41}, "energy per atom over the bulk metal": {"r²SCAN+rVV10": 0.39, "RPBE": 0.27, "PBEsol": 0.39}, "binding per atom, against free atoms": {"r²SCAN+rVV10": 2.78, "RPBE": 1.75, "PBEsol": 2.7}}, "agreement_on_the_sign": {"heaped less flat, for the whole cluster (positive if flat is lower)": "all 3 methods agree", "binding per atom, against lone adatoms": "all 3 methods agree"}, "structures_in_r²SCAN+rVV10": {"surface_cell_ang": [[10.79, 0.0], [-5.39, 9.34]], "flat": {"shape": "planar", "raised_atoms": 0, "distances_between_neighbours_ang": [2.77, 2.77, 2.77], "each_atom's_nearest_in_the_slab_ang": ["Ru 2.77, Ru 2.77, Ru 2.86, O 3.00, O 3.00", "Ru 2.77, Ru 2.77, Ru 2.86, O 3.00, O 3.00", "Ru 2.77, Ru 2.77, Ru 2.86, O 3.00, O 3.01"], "heights_over_the_clean_slab's_highest_atom_but_H_ang": [1.2, 1.2, 1.2], "largest_move_of_a_slab_atom_but_H_ang": 0.08, "bader_charge_e": 0.33, "atoms'_Hirshfeld_moments_muB": [0.0, 0.0, 0.0], "moment_of_the_cell_muB": 0.0, "work_function_eV": 4.27, "binding_within_the_cluster_lifted_off_and_frozen_eV": 2.75, "binding_of_that_frozen_cluster_to_the_slab_eV": 5.59, "distance_to_its_periodic_image_ang": 8.0, "atoms_from_its_middle_ang": ["Ag 0.00 -1.60 0.00", "Ag 1.39 0.80 0.00", "Ag -1.39 0.80 0.00"], "nearest_slab_atoms_ang": ["Ru -1.42 2.31 -2.32", "Ru -2.71 0.08 -2.32", "Ru 1.42 2.31 -2.32", "Ru 2.72 0.08 -2.32", "Ru 1.29 -2.39 -2.32", "Ru -1.29 -2.39 -2.32", "Ru 0.00 0.00 -2.38", "O 2.76 -1.60 -1.18", "O 0.00 3.19 -1.18", "O -2.76 -1.60 -1.18"]}, "heaped": {"shape": "planar", "raised_atoms": 1, "distances_between_neighbours_ang": [2.65, 2.65, 2.77], "each_atom's_nearest_in_the_slab_ang": ["Ru 2.74, Ru 2.78, Ru 2.85, O 2.92, O 3.04", "Ru 2.74, Ru 2.78, Ru 2.85, O 2.92, O 3.04", "O 4.30"], "heights_over_the_clean_slab's_highest_atom_but_H_ang": [1.17, 1.17, 3.13], "largest_move_of_a_slab_atom_but_H_ang": 0.07, "bader_charge_e": 0.25, "atoms'_Hirshfeld_moments_muB": [0.0, 0.0, 0.0], "moment_of_the_cell_muB": 0.0, "work_function_eV": 4.36, "binding_within_the_cluster_lifted_off_and_frozen_eV": 2.87, "binding_of_that_frozen_cluster_to_the_slab_eV": 4.54, "distance_to_its_periodic_image_ang": 8.0, "atoms_from_its_middle_ang": ["Ag 0.37 -1.39 -0.65", "Ag -1.02 1.01 -0.65", "Ag 0.65 0.38 1.30"], "nearest_slab_atoms_ang": ["Ru -1.11 2.49 -2.95", "Ru 1.60 -2.21 -2.95", "Ru -2.40 0.25 -2.95", "Ru -0.97 -2.21 -2.95", "Ru 0.32 0.18 -3.03", "O 3.05 -1.38 -1.81", "O 0.33 3.33 -1.81", "O -2.45 -1.42 -1.81"]}}, "lone_adatom": {"binding_against_the_free_atom_eV": {"r²SCAN+rVV10": 2.58, "RPBE": 1.68, "PBEsol": 2.51}, "in_r²SCAN+rVV10": {"each_atom's_nearest_in_the_slab_ang": ["Ru 2.72, Ru 2.72, Ru 2.73"], "heights_over_the_clean_slab's_highest_atom_but_H_ang": [1.15], "largest_move_of_a_slab_atom_but_H_ang": 0.04, "bader_charge_e": 0.16, "atoms'_Hirshfeld_moments_muB": [0.0], "moment_of_the_cell_muB": 0.0, "work_function_eV": 4.58}}, "free_atom's_unpaired_electrons": {"r²SCAN+rVV10": 1.0, "RPBE": 1.0, "PBEsol": 1.0}, "bulk_metal_cohesive_energy_eV": {"r²SCAN+rVV10": 3.17, "RPBE": 2.02, "PBEsol": 3.09}, "clean_slab_in_r²SCAN+rVV10": {"work_function_eV": 5.3}, "other_runs": "Those of the lone adatom, the clean slab and the other references are in this pair's record of two atoms, and each smaller cluster's in its own.", "notes_on_the_results": {"doubts": ["The clean slab is magnetic in r²SCAN+rVV10, which may be an artefact, and the energies there include whatever of that magnetism the metal quenches."]}, "run_times": ["relaxations with a learned potential, and not DFT, 3 runs (71 atoms): 1 to 10 s each on one shared H100.", "search for a cluster's structures on the learned potential PET-MAD-S v1.6.0 (71 atoms): 277 s on 8 vCPUs (AMD EPYC).", "search for a cluster's structures on the learned potential PET-OMat-S v1.0.0 (71 atoms): 169 s on 8 vCPUs (Intel Xeon).", "r²SCAN+rVV10 points of a first look at a cluster, in the DFT code, 5 runs (71 atoms): 63 to 349 s each on 8 vCPUs (AMD EPYC, Intel Xeon).", "r²SCAN+rVV10 points of a first look at a cluster (first steps chosen on PET-OMat-S v1.0.0, corrected to them), in the DFT code, 7 runs (71 atoms): 72 to 137 s each on 8 vCPUs (AMD EPYC, Intel Xeon).", "r²SCAN+rVV10 points of a first look at a cluster (first steps chosen on PET-MAD-S v1.6.0, corrected to them), in the DFT code, 2 runs (71 atoms): 86 to 287 s each on 8 vCPUs (AMD EPYC, Intel Xeon).", "r²SCAN+rVV10 points that relax a cluster, with the search for lower states (first steps chosen on PET-OMat-S v1.0.0, corrected to them), in the DFT code, 2 runs (71 atoms): 1,929 to 2,101 s each on 16 vCPUs (AMD EPYC, Intel Xeon).", "r²SCAN+rVV10 points that relax a cluster, with the search for lower states (first steps chosen on PET-MAD-S v1.6.0, corrected to them), in the DFT code (71 atoms): 3,764 s on 16 vCPUs (Intel Xeon).", "RPBE points that relax a cluster, with the search for lower states (first steps chosen on PET-OMat-S v1.0.0, corrected to them), in the DFT code, 2 runs (71 atoms): 347 to 756 s each on 16 vCPUs (AMD EPYC, AMD EPYC 9755).", "PBEsol points that relax a cluster, with the search for lower states (first steps chosen on PET-OMat-S v1.0.0, corrected to them), in the DFT code, 2 runs (71 atoms): 294 to 920 s each on 16 vCPUs (AMD EPYC, Intel Xeon Platinum 8259CL).", "r²SCAN+rVV10 single points of a cluster lifted off its slab, with the search for lower states, in the DFT code, 2 runs (3 atoms): 95 to 153 s each on 8 vCPUs (AMD EPYC 9755)."]}